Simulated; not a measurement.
{"formula": "RbReF8", "space_group": "P4/nmm", "property": "band gap", "method": {"name": "HSE06, without phonons or spin–orbit coupling, but for the values that name the coupling", "program": "dft", "known_error": "We have no test on such crystals, and in our tests on other compounds of early transition metals HSE06 was usually wider than the measured gap, mostly an edge of absorption, by 0.4 to 1.0 eV."}, "notes": ["The change that spin–orbit coupling makes to the gap is from HSE06 made self-consistent with it."], "values": {"band_gap_eV": 3.67, "gap_type": "indirect, but nearly direct", "valence_top_at": "Z", "conduction_bottom_at": "Γ", "least_direct_gap_eV": 3.7, "least_direct_gap_at": "Γ", "band_gap_with_spin_orbit_eV": 3.66, "least_direct_gap_with_spin_orbit_eV": 3.69}, "structure": {"origin_choice": 2, "cell": {"a": 7.526, "c": 5.023}, "sites": [["Rb", "2a", 0.75, 0.25, 0], ["Re", "2c", 0.25, 0.25, 0.391], ["F", "8i", 0.25, 0.0374, 0.5913], ["F", "8j", 0.1004, 0.1004, 0.183]], "relaxed_in": "r²SCAN", "starting_structure": "a guess, made by putting other elements into another crystal's structure, and relaxing or resizing it with learned potentials"}, "ground_state": {"method": "r²SCAN", "program": "dft", "energy_above_hull_meV_per_atom": 0, "band_gap_eV": 2.24, "band_gap_with_spin_orbit_eV": 2.23, "magnetic_order": "none"}, "run_times": {"this_property": ["HSE06 single point with band energies (20 atoms, 45 k-points, bands at 5 k-points): 14 s on 16 vCPUs (AMD EPYC).", "HSE06 single point (20 atoms, 16 k-points): 7 s on 16 vCPUs (AMD EPYC).", "HSE06+SOC single point (20 atoms, 16 k-points): 35 s on 16 vCPUs (AMD EPYC).", "Together these used 15 vCPU-minutes."]}}